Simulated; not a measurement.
{"series": "Adsorption of fluorinating gases on a free monolayer of WS₂", "what_changes": "the gas", "about": "These values are gathered from the members' own records, and the series may have further members that aren't given here. A pair of members is compared in the methods that have both. The methods disagree on it if two put it in opposite orders, each by more than any stated margin, and it's otherwise too close to tell if one is within that margin. Signs are counted likewise. A percentage is null where the mean size is within the margin. Agreement between methods doesn't show that they're right.", "quantities": [{"quantity": "adsorption energy, in eV", "methods_and_checks": ["Plane-wave PAW DFT, with one adsorbate in a periodic slab's cell. A learned potential proposed the poses, r²SCAN+rVV10 relaxed the best, and the other functionals took its lowest structure, which they relaxed again on metals and left as it was elsewhere, so another form may be lower in them. Each value is for the lowest structure found in which the adsorbate stays whole, counted from the clean slab and the free adsorbate, and is negative for binding. A member that reacted in every start, or in effect in its lowest structure, is missing. Reactions weren't searched for and no barrier was calculated, so a member with no remark on a lower product may be only metastable too. Members can also differ in their cell, as each one's coverage shows, and unlike surfaces in their slab's thickness and in how fully they're ended."], "members": [{"member": "HF", "note": "0.7 per nm²; hydrogen-bonded; its class is unchecked against measurements", "r²SCAN+rVV10": -0.15, "rev-vdW-DF2": -0.14, "RPBE-D3": -0.15, "HSE06-D3": -0.16, "ωB97M-V": -0.13}, {"member": "NF3", "note": "0.7 per nm²; no bond to the surface; its class is unchecked against measurements", "r²SCAN+rVV10": -0.18, "rev-vdW-DF2": -0.15, "RPBE-D3": -0.12, "HSE06-D3": -0.17, "ωB97M-V": -0.19}, {"member": "SF6", "note": "0.7 per nm²; no bond to the surface; its class is unchecked against measurements", "r²SCAN+rVV10": -0.22, "rev-vdW-DF2": -0.18, "RPBE-D3": -0.21, "HSE06-D3": -0.28, "ωB97M-V": -0.25}, {"member": "ClF3", "note": "0.7 per nm²; no bond to the surface; its class is unchecked against measurements", "r²SCAN+rVV10": -0.37, "rev-vdW-DF2": -0.39, "RPBE-D3": -0.34, "HSE06-D3": -0.33, "ωB97M-V": -0.21}, {"member": "XeF2", "note": "0.7 per nm²; no bond to the surface; its class is unchecked against measurements", "r²SCAN+rVV10": -0.27, "rev-vdW-DF2": -0.23, "RPBE-D3": -0.26, "HSE06-D3": -0.38, "ωB97M-V": -0.3}], "agreement": {"margin": 0.05, "all methods": {"on_each_member's_sign": {"agree": 5, "disagree": 0}, "on_each_pair's_order": {"agree": 3, "disagree": 1, "too_close_to_tell": 6}}, "rev-vdW-DF2 against r²SCAN+rVV10": {"on_each_member's_sign": {"agree": 5, "disagree": 0}, "on_each_pair's_order": {"agree": 6, "disagree": 0, "too_close_to_tell": 4}, "mean_difference": 0.02, "mean_absolute_difference_as_percent_of_the_mean_size": 11.8, "mean_absolute_difference_in_changes_between_members_as_percent_of_their_mean_size": 28.3}, "RPBE-D3 against r²SCAN+rVV10": {"on_each_member's_sign": {"agree": 5, "disagree": 0}, "on_each_pair's_order": {"agree": 7, "disagree": 0, "too_close_to_tell": 3}, "mean_difference": 0.022, "mean_absolute_difference_as_percent_of_the_mean_size": 9.2, "mean_absolute_difference_in_changes_between_members_as_percent_of_their_mean_size": 26.4}, "HSE06-D3 against r²SCAN+rVV10": {"on_each_member's_sign": {"agree": 5, "disagree": 0}, "on_each_pair's_order": {"agree": 5, "disagree": 0, "too_close_to_tell": 5}, "mean_difference": -0.026, "mean_absolute_difference_as_percent_of_the_mean_size": 19.3, "mean_absolute_difference_in_changes_between_members_as_percent_of_their_mean_size": 69.8}, "ωB97M-V against r²SCAN+rVV10": {"on_each_member's_sign": {"agree": 5, "disagree": 0}, "on_each_pair's_order": {"agree": 4, "disagree": 1, "too_close_to_tell": 5}, "mean_difference": 0.022, "mean_absolute_difference_as_percent_of_the_mean_size": 21.0, "mean_absolute_difference_in_changes_between_members_as_percent_of_their_mean_size": 81.1}}}]}